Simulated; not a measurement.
{"series": "A film of Hf₀.₅Zr₀.₅O₂, 8 cation planes thick, at the polar bulk's lattice, between O-ended RuO₂(100) electrodes", "what_changes": "the film's phase, on a face of the fluorite's cube", "about": "These values are gathered from the members' own records, and the series may have further members that aren't given here. A pair of members is compared in the methods that have both. The methods disagree on it if two put it in opposite orders, each by more than any stated margin, and it's otherwise too close to tell if one is within that margin. Signs are counted likewise. A percentage is null where the mean size is within the margin. Agreement between methods doesn't show that they're right.", "quantities": [{"quantity": "the mean of the two faces' electron barriers, with HSE06's band edges, in eV", "methods_and_checks": ["Each is a shorted, periodic stack at 0 K, relaxed in r²SCAN+rVV10 in VASP from one domain, with interfaces that the learned potential PET-MAD proposed. The other methods are single points on that structure. The electrodes are strained onto the film, by amounts and in cells that can differ between members. An alloy is one ordered arrangement. A stack with an electrode of pure Fe, Co or Ni has collinear spin, and any other has no spin, even if it's magnetic. A barrier is the distance from the Fermi level to the film's band edge, extrapolated to its outermost cations along the straight line of the electrostatic potential at its middle's atoms, whose slope is the field. In a polar (001) fluorite that line is fitted with a tail from each face, which falls to 31% a plane, so its field is the one that the middle would have without the faces' distortions. The values with HSE06's edges are r²SCAN+rVV10's, moved by HSE06's shift of the edge in the film's bulk, so for one bulk their changes are r²SCAN+rVV10's own. These ideal interfaces miss our marks against measured ones, which are rough, oxidised and full of defects. Our 52 barriers with HSE06's edges are a mean of 0.6 eV (28%) off, counting three that we couldn't calculate as wholly wrong, and their changes between electrodes 0.47 eV (94%), with 71% of signs right. In GaN the Fermi level always came out too near the valence band, by up to 1.2 eV. In our own tests, HSE06 in the whole stack differed from its edges alone by a mean of 0.15 eV, and by up to 0.7 (25%). An electrode twice as thick moved two stacks' barriers by up to 0.07 eV (3%), and Quantum ESPRESSO matched VASP's PBEsol barriers to a mean of 0.01 eV (under 1%). Faces of nearly the same energy can have very different barriers, and the search can miss a lower one. Between HfO₂, Hf₀.₅Zr₀.₅O₂ and ZrO₂ on one electrode, beyond the usual shift between those films, 30% of the barriers differed by over 0.25 eV (14% of their mean), and the worst by 2.5 eV, which can reverse the change on switching. So such a difference may come from the face that was found, and not from the film or electrode."], "members": [{"member": "monoclinic (P2₁/c)", "note": "The film is reconstructed at a face, which can move a barrier by several tenths of an eV. It has doubts on spin.", "HSE06's edges on r²SCAN+rVV10's line-up": 3.19}, {"member": "polar (Pca2₁)", "note": "The film is reconstructed at a face, which can move a barrier by several tenths of an eV. It has doubts on spin.", "HSE06's edges on r²SCAN+rVV10's line-up": 3.36}, {"member": "tetragonal (P4₂/nmc)", "note": "The film is reconstructed at a face, which can move a barrier by several tenths of an eV. It has doubts on spin.", "HSE06's edges on r²SCAN+rVV10's line-up": 3.37}]}, {"quantity": "the mean of the two faces' electron barriers, in eV", "methods_and_checks": ["Each is a shorted, periodic stack at 0 K, relaxed in r²SCAN+rVV10 in VASP from one domain, with interfaces that the learned potential PET-MAD proposed. The other methods are single points on that structure. The electrodes are strained onto the film, by amounts and in cells that can differ between members. An alloy is one ordered arrangement. A stack with an electrode of pure Fe, Co or Ni has collinear spin, and any other has no spin, even if it's magnetic. A barrier is the distance from the Fermi level to the film's band edge, extrapolated to its outermost cations along the straight line of the electrostatic potential at its middle's atoms, whose slope is the field. In a polar (001) fluorite that line is fitted with a tail from each face, which falls to 31% a plane, so its field is the one that the middle would have without the faces' distortions. These ideal interfaces miss our marks against measured ones, which are rough, oxidised and full of defects. Our 52 barriers with HSE06's edges are a mean of 0.6 eV (28%) off, counting three that we couldn't calculate as wholly wrong, and their changes between electrodes 0.47 eV (94%), with 71% of signs right. In GaN the Fermi level always came out too near the valence band, by up to 1.2 eV. In our own tests, HSE06 in the whole stack differed from its edges alone by a mean of 0.15 eV, and by up to 0.7 (25%). An electrode twice as thick moved two stacks' barriers by up to 0.07 eV (3%), and Quantum ESPRESSO matched VASP's PBEsol barriers to a mean of 0.01 eV (under 1%). Faces of nearly the same energy can have very different barriers, and the search can miss a lower one. Between HfO₂, Hf₀.₅Zr₀.₅O₂ and ZrO₂ on one electrode, beyond the usual shift between those films, 30% of the barriers differed by over 0.25 eV (14% of their mean), and the worst by 2.5 eV, which can reverse the change on switching. So such a difference may come from the face that was found, and not from the film or electrode."], "members": [{"member": "monoclinic (P2₁/c)", "note": "The film is reconstructed at a face, which can move a barrier by several tenths of an eV. It has doubts on spin.", "r²SCAN+rVV10": 2.8, "PBEsol": 2.35, "LDA": 2.3, "RPBE": 2.49, "TASK": 3.36}, {"member": "polar (Pca2₁)", "note": "The film is reconstructed at a face, which can move a barrier by several tenths of an eV. It has doubts on spin.", "r²SCAN+rVV10": 2.94, "PBEsol": 2.5, "LDA": 2.45, "RPBE": 2.62, "TASK": 3.43}, {"member": "tetragonal (P4₂/nmc)", "note": "The film is reconstructed at a face, which can move a barrier by several tenths of an eV. It has doubts on spin.", "r²SCAN+rVV10": 2.93, "PBEsol": 2.47, "LDA": 2.42, "RPBE": 2.59, "TASK": 3.41}], "agreement": {"margin": 0.05, "all methods": {"on_each_member's_sign": {"agree": 3, "disagree": 0}, "on_each_pair's_order": {"agree": 1, "disagree": 0, "too_close_to_tell": 2}}, "PBEsol against r²SCAN+rVV10": {"on_each_member's_sign": {"agree": 3, "disagree": 0}, "on_each_pair's_order": {"agree": 2, "disagree": 0, "too_close_to_tell": 1}, "mean_difference": -0.45, "mean_absolute_difference_as_percent_of_the_mean_size": 15.6, "mean_absolute_difference_in_changes_between_members_as_percent_of_their_mean_size": 14.3}, "LDA against r²SCAN+rVV10": {"on_each_member's_sign": {"agree": 3, "disagree": 0}, "on_each_pair's_order": {"agree": 2, "disagree": 0, "too_close_to_tell": 1}, "mean_difference": -0.5, "mean_absolute_difference_as_percent_of_the_mean_size": 17.3, "mean_absolute_difference_in_changes_between_members_as_percent_of_their_mean_size": 14.3}, "RPBE against r²SCAN+rVV10": {"on_each_member's_sign": {"agree": 3, "disagree": 0}, "on_each_pair's_order": {"agree": 2, "disagree": 0, "too_close_to_tell": 1}, "mean_difference": -0.323, "mean_absolute_difference_as_percent_of_the_mean_size": 11.2, "mean_absolute_difference_in_changes_between_members_as_percent_of_their_mean_size": 21.4}, "TASK against r²SCAN+rVV10": {"on_each_member's_sign": {"agree": 3, "disagree": 0}, "on_each_pair's_order": {"agree": 1, "disagree": 0, "too_close_to_tell": 2}, "mean_difference": 0.51, "mean_absolute_difference_as_percent_of_the_mean_size": 17.6, "mean_absolute_difference_in_changes_between_members_as_percent_of_their_mean_size": 57.1}}}, {"quantity": "the energy over the polar capacitor's, in meV per formula unit", "methods_and_checks": ["Each is a shorted, periodic stack at 0 K, relaxed in r²SCAN+rVV10 in VASP from one domain, with interfaces that the learned potential PET-MAD proposed. The other methods are single points on that structure. The electrodes are strained onto the film, by amounts and in cells that can differ between members. An alloy is one ordered arrangement. A stack with an electrode of pure Fe, Co or Ni has collinear spin, and any other has no spin, even if it's magnetic. These energies have no measured values to be checked against. Faces of nearly the same energy can have very different barriers, and the search can miss a lower one. Between HfO₂, Hf₀.₅Zr₀.₅O₂ and ZrO₂ on one electrode, beyond the usual shift between those films, 30% of the barriers differed by over 0.25 eV (14% of their mean), and the worst by 2.5 eV, which can reverse the change on switching. So such a difference may come from the face that was found, and not from the film or electrode."], "members": [{"member": "monoclinic (P2₁/c)", "note": "The film is reconstructed at a face, which can move a barrier by several tenths of an eV. It has doubts on spin.", "r²SCAN+rVV10": 9.64, "PBEsol": -2.45, "LDA": 13.84, "RPBE": -39.1}, {"member": "tetragonal (P4₂/nmc)", "note": "The film is reconstructed at a face, which can move a barrier by several tenths of an eV. It has doubts on spin.", "r²SCAN+rVV10": -9.22, "PBEsol": -8.3, "LDA": -8.86, "RPBE": -5.11}], "agreement": {"margin": 3.0, "all methods": {"on_each_member's_sign": {"agree": 1, "disagree": 1}, "on_each_pair's_order": {"agree": 0, "disagree": 1}}, "PBEsol against r²SCAN+rVV10": {"on_each_member's_sign": {"agree": 1, "disagree": 0, "too_close_to_tell": 1}, "on_each_pair's_order": {"agree": 1, "disagree": 0}, "mean_difference": -5.58, "mean_absolute_difference_as_percent_of_the_mean_size": 69.0, "mean_absolute_difference_in_changes_between_members_as_percent_of_their_mean_size": 69.0}, "LDA against r²SCAN+rVV10": {"on_each_member's_sign": {"agree": 2, "disagree": 0}, "on_each_pair's_order": {"agree": 1, "disagree": 0}, "mean_difference": 2.28, "mean_absolute_difference_as_percent_of_the_mean_size": 24.2, "mean_absolute_difference_in_changes_between_members_as_percent_of_their_mean_size": 20.4}, "RPBE against r²SCAN+rVV10": {"on_each_member's_sign": {"agree": 1, "disagree": 1}, "on_each_pair's_order": {"agree": 0, "disagree": 1}, "mean_difference": -22.3, "mean_absolute_difference_as_percent_of_the_mean_size": 280.2, "mean_absolute_difference_in_changes_between_members_as_percent_of_their_mean_size": 280.2}}}]}